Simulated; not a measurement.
{"property": "nucleation of a metal on a surface: a small cluster, flat against heaped", "metal": "Pt", "atoms": 3, "substrate": "W(110)", "series": ["Pt clusters on W(110), by the number of atoms", "Clusters of 3 atoms on W(110), by the metal", "Clusters of 3 Pt atoms, by the substrate"], "slab": "The slab was cut from the bulk crystal, and its lowest 48 atoms are held. Its cell has 96 atoms.", "method": "Plane-wave PAW DFT, with a dipole correction, a 3×3 k-mesh and 0.15 eV of Gaussian smearing, from which the energies are extrapolated to none. r²SCAN+rVV10 (cutoff 570 eV) chose the structures. RPBE (420 eV) and PBEsol (420 eV) relaxed those again wherever they give a value, with no wider search. Each of these has its own lattice constant. In the DFT code each final energy had a search for lower electronic states with collinear spins, which doesn't try every magnetic order. There is no spin–orbit, zero-point or thermal term, and no vibrations were calculated. The free atom is in each method's lowest state, which needn't be the real atom's.", "search": "The learned potentials PET-MAD-S v1.6.0 and PET-OMat-S v1.0.0 (with D3) relaxed 200 random, grown and altered starts, and any that split or came within 4.3 Å of its periodic image was dropped. r²SCAN+rVV10 at 450 eV on a 2×2 k-mesh shifted off Γ began to relax 11 of their low structures, and went on with 6, of which 2 had the full settings. A potential also chose some of the relaxations' steps, but every structure here ends on DFT's own forces (at most 0.06 eV/Å, or 0.08 in the other relaxed methods).", "definitions": "A cluster is heaped if an atom sits on top of others, or stands over 1.2 Å above one and clearly further from the slab, so an upright one counts. Any other is called flat, and can be tilted, puckered or even three-dimensional. Either may be a saddle. One under which a bond of the slab has parted counts apart, as reacted. Reactions, alloying and defects weren't searched for. But for their difference, the energies are of the lower of flat and heaped, and a positive binding is a gain.", "known_errors": "This method missed our own marks against measurements. In r²SCAN+rVV10, dimers' binding on metals had a median error of 47% (0.09 eV; always guessing the measured median gives 34%), too strong in 6 of 14, with the right sign in 10 of 11 changes over 0.1 eV. Lone atoms' binding, nearly all on metals, had a median error of 26% (0.53 eV; always guessing the measured median gives 15%), too strong in 21 of 26, with the right sign in 48 of 62 changes over 0.1 eV. Whether the flat cluster of six is the lower gave the observed wetting in 50 of 59 pairs, and wrongly said 'wets' in 9 and 'does not wet' in 0, while guessing that metals alone are wetted gets 50. No nitride, silica or passivated face was among these. A search of twice the effort from another seed, on 25 random pairs of this sort, ended over 0.1 eV lower for 8 of 129 structures and as much higher for 1 (by at most 1.2 eV, or 11% of that one's binding against free atoms). It found 6 forms that the first hadn't, and missed 3. With a denser mesh (and a metal one layer thicker) or a wider sheet, the binding per atom of 12 clusters of four against free atoms moved by at most 0.09 eV (2%). Heaped less flat moved by at most 0.11 eV (10% of its mean size), but for one case whose new search missed the lowest heap, by 2.0 eV.", "doubts": ["Some of these results are doubtful; see the notes after them."], "energies_eV": {"heaped less flat, for the whole cluster (positive if flat is lower)": {"r²SCAN+rVV10": 2.76, "RPBE": 2.28, "PBEsol": 2.66}, "binding per atom, against lone adatoms": {"r²SCAN+rVV10": 0.11, "RPBE": 0.02, "PBEsol": 0.13}, "binding of the last atom, against a lone adatom": {"r²SCAN+rVV10": 0.25, "RPBE": 0.1, "PBEsol": 0.28}, "energy per atom over the bulk metal": {"r²SCAN+rVV10": -0.88, "RPBE": -1.08, "PBEsol": -0.8}, "binding per atom, against free atoms": {"r²SCAN+rVV10": 6.99, "RPBE": 5.91, "PBEsol": 7.22}}, "agreement_on_the_sign": {"heaped less flat, for the whole cluster (positive if flat is lower)": "all 3 methods agree", "binding per atom, against lone adatoms": "too close to tell, as a value is within 0.04 eV of zero"}, "structures_in_r²SCAN+rVV10": {"surface_cell_ang": [[10.95, -7.74], [7.3, 10.33]], "flat": {"shape": "a line", "raised_atoms": 0, "distances_between_neighbours_ang": [2.76, 2.76], "each_atom's_nearest_in_the_slab_ang": ["W 2.51, W 2.53, W 2.85", "W 2.57, W 2.57, W 2.88, W 2.92", "W 2.51, W 2.53, W 2.86, W 2.88"], "heights_over_the_clean_slab's_highest_atom_but_H_ang": [1.89, 1.97, 1.89], "largest_move_of_a_slab_atom_but_H_ang": 0.16, "bader_charge_e": -2.26, "atoms'_Hirshfeld_moments_muB": [0.0, 0.0, 0.0], "moment_of_the_cell_muB": 0.0, "work_function_eV": 4.75, "binding_within_the_cluster_lifted_off_and_frozen_eV": 4.72, "binding_of_that_frozen_cluster_to_the_slab_eV": 16.25, "distance_to_its_periodic_image_ang": 9.5, "atoms_from_its_middle_ang": ["Pt 2.76 0.04 -0.02", "Pt 0.00 0.00 0.05", "Pt -2.76 -0.03 -0.03"], "nearest_slab_atoms_ang": ["W 3.72 1.39 -1.90", "W -3.77 -1.36 -1.90", "W -1.73 1.39 -1.85", "W 1.69 -1.36 -1.85", "W 0.99 1.40 -1.86", "W -1.03 -1.38 -1.86", "W 4.51 -1.27 -1.85", "W -4.56 1.29 -1.86"]}, "heaped": {"shape": "planar", "raised_atoms": 1, "distances_between_neighbours_ang": [2.5, 2.5, 2.85], "each_atom's_nearest_in_the_slab_ang": ["W 2.51, W 2.52, W 2.83", "W 4.17", "W 2.51, W 2.52, W 2.83"], "heights_over_the_clean_slab's_highest_atom_but_H_ang": [1.93, 3.98, 1.93], "largest_move_of_a_slab_atom_but_H_ang": 0.11, "bader_charge_e": -1.71, "atoms'_Hirshfeld_moments_muB": [0.0, 0.0, 0.0], "moment_of_the_cell_muB": 0.0, "work_function_eV": 5.0, "binding_within_the_cluster_lifted_off_and_frozen_eV": 6.78, "binding_of_that_frozen_cluster_to_the_slab_eV": 11.42, "distance_to_its_periodic_image_ang": 11.1, "atoms_from_its_middle_ang": ["Pt -0.52 1.33 -0.68", "Pt 0.00 0.00 1.37", "Pt 0.51 -1.33 -0.68"], "nearest_slab_atoms_ang": ["W 1.41 0.08 -2.56", "W -1.42 -0.08 -2.56", "W 0.49 2.67 -2.57", "W -0.50 -2.67 -2.57", "W 2.25 -2.57 -2.55", "W -2.26 2.57 -2.55"]}}, "lone_adatom": {"binding_against_the_free_atom_eV": {"r²SCAN+rVV10": 6.88, "RPBE": 5.88, "PBEsol": 7.09}, "in_r²SCAN+rVV10": {"each_atom's_nearest_in_the_slab_ang": ["W 2.52, W 2.52, W 2.89"], "heights_over_the_clean_slab's_highest_atom_but_H_ang": [1.91], "largest_move_of_a_slab_atom_but_H_ang": 0.09, "bader_charge_e": -0.8, "atoms'_Hirshfeld_moments_muB": [0.0], "moment_of_the_cell_muB": 0.0, "work_function_eV": 4.83}}, "free_atom's_unpaired_electrons": {"r²SCAN+rVV10": 2.0, "RPBE": 2.0, "PBEsol": 2.0}, "bulk_metal_cohesive_energy_eV": {"r²SCAN+rVV10": 6.11, "RPBE": 4.83, "PBEsol": 6.41}, "clean_slab_in_r²SCAN+rVV10": {"work_function_eV": 4.98}, "other_runs": "Those of the lone adatom, the clean slab and the other references are in this pair's record of two atoms, and each smaller cluster's in its own.", "notes_on_the_results": {"doubts": ["The program questioned the state or energy of the free atom in PBEsol (fractionally_occupied_shell)."]}, "run_times": ["search for a cluster's structures on the learned potential PET-MAD-S v1.6.0 (99 atoms): 308 s on 8 vCPUs (Intel Xeon).", "search for a cluster's structures on the learned potential PET-OMat-S v1.0.0 (99 atoms): 565 s on 8 vCPUs (AMD EPYC).", "r²SCAN+rVV10 points of a first look at a cluster (first steps chosen on PET-MAD-S v1.6.0, corrected to them), in the DFT code, 6 runs (99 atoms): 180 to 474 s each on 8 vCPUs (AMD EPYC, Intel Xeon).", "r²SCAN+rVV10 points of a first look at a cluster (first steps chosen on PET-OMat-S v1.0.0, corrected to them), in the DFT code, 5 runs (99 atoms): 137 to 271 s each on 8 vCPUs (AMD EPYC, Intel Xeon).", "r²SCAN+rVV10 points that relax a cluster (first steps chosen on PET-OMat-S v1.0.0, corrected to them), in the DFT code, 2 runs (99 atoms): 350 to 1,822 s each on 8 vCPUs (AMD EPYC, Intel Xeon).", "r²SCAN+rVV10 points that relax a cluster (first steps chosen on PET-MAD-S v1.6.0, corrected to them), in the DFT code, 2 runs (99 atoms): 101 to 267 s each on 8 vCPUs (AMD EPYC).", "r²SCAN+rVV10 points that relax a cluster, with the search for lower states (first steps chosen on PET-OMat-S v1.0.0, corrected to them), in the DFT code (99 atoms): 638 s on 32 vCPUs (AMD EPYC).", "r²SCAN+rVV10 points that relax a cluster, with the search for lower states (first steps chosen on PET-MAD-S v1.6.0, corrected to them), in the DFT code (99 atoms): 673 s on 32 vCPUs (AMD EPYC).", "RPBE points that relax a cluster, with the search for lower states (first steps chosen on PET-OMat-S v1.0.0, corrected to them), in the DFT code (99 atoms): 221 s on 32 vCPUs (AMD EPYC).", "PBEsol points that relax a cluster, with the search for lower states (first steps chosen on PET-OMat-S v1.0.0, corrected to them), in the DFT code (99 atoms): 170 s on 32 vCPUs (AMD EPYC).", "r²SCAN+rVV10 single points of a cluster lifted off its slab, with the search for lower states, in the DFT code, 2 runs (3 atoms): 337 to 1,671 s each on 8 vCPUs (AMD EPYC, Intel Xeon).", "RPBE points that relax a cluster, with the search for lower states (first steps chosen on PET-MAD-S v1.6.0, corrected to them), in the DFT code (99 atoms): 355 s on 32 vCPUs (Intel Xeon).", "PBEsol points that relax a cluster, with the search for lower states (first steps chosen on PET-MAD-S v1.6.0, corrected to them), in the DFT code (99 atoms): 247 s on 32 vCPUs (Intel Xeon)."]}